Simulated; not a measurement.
{"series": "Local modes of N_P–Si_Ga in zinc-blende GaP, by charge", "what_changes": "the charge", "about": "These values are gathered from the members' own records, and the series may have further members that aren't given here. A pair of members is compared in the methods that have both. The methods disagree on it if two put it in opposite orders, each by more than any stated margin, and it's otherwise too close to tell if one is within that margin. Signs are counted likewise. A percentage is null where the mean size is within the margin. Agreement between methods doesn't show that they're right.", "quantities": [{"quantity": "the harmonic wavenumber of the highest local vibrational mode of the defect's light atoms and their neighbours, in cm⁻¹", "methods_and_checks": ["Plane-wave PAW DFT in VASP, by finite displacements, in cells of 64 to 224 sites. Each method relaxes the defect itself, on one fixed lattice. A mode counts as local only outside the host's phonon bands, so a defect with none may still vibrate faster than one whose mode lies in a gap between them. Another method's value is for the mode that is highest in r²SCAN, though it may not be that method's own highest. It's r²SCAN's value times their ratio, which may be from a smaller cell or fewer k-points. A small v is a vacancy. For modes of heavier atoms, r²SCAN passed a check against 45 measured lines in semiconductors, with none in an oxide. It found no mode for one. Its harmonic values of the rest were 2.0% off on average and 9% at worst, and its changes between defects in one host were 8% off, with the right sign in 269 of the 270 that were over 3%. HSE06 was about 2% off, and PBEsol and RPBE 3 to 4% too low."], "members": [{"member": "-1", "note": "In r²SCAN it lies 105% above the host's phonon bands. The light atom with the largest share is N (76%), which is nearest to Si at 1.73 Å and Ga at 1.96 Å.", "r²SCAN": 817.0, "HSE06": 830.0, "PBEsol": 790.0, "RPBE": 792.0}, {"member": "0", "note": "In r²SCAN it lies 40% above the host's phonon bands. The light atom with the largest share is N (65%), which is nearest to Si at 1.83 Å and Ga at 2.15 Å.", "r²SCAN": 557.0, "HSE06": 568.0, "PBEsol": 554.0, "RPBE": 562.0}], "agreement": {"margin": 10.0, "all methods": {"on_each_member's_sign": {"agree": 2, "disagree": 0}, "on_each_pair's_order": {"agree": 1, "disagree": 0}}, "HSE06 against r²SCAN": {"on_each_member's_sign": {"agree": 2, "disagree": 0}, "on_each_pair's_order": {"agree": 1, "disagree": 0}, "mean_difference": 12.0, "mean_absolute_difference_as_percent_of_the_mean_size": 1.7, "mean_absolute_difference_in_changes_between_members_as_percent_of_their_mean_size": 0.8}, "PBEsol against r²SCAN": {"on_each_member's_sign": {"agree": 2, "disagree": 0}, "on_each_pair's_order": {"agree": 1, "disagree": 0}, "mean_difference": -15.0, "mean_absolute_difference_as_percent_of_the_mean_size": 2.2, "mean_absolute_difference_in_changes_between_members_as_percent_of_their_mean_size": 9.2}, "RPBE against r²SCAN": {"on_each_member's_sign": {"agree": 2, "disagree": 0}, "on_each_pair's_order": {"agree": 1, "disagree": 0}, "mean_difference": -10.0, "mean_absolute_difference_as_percent_of_the_mean_size": 2.2, "mean_absolute_difference_in_changes_between_members_as_percent_of_their_mean_size": 11.5}}}]}